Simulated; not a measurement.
{"series": "Interstitials diffusing along the Σ5 (210)[001] symmetric tilt boundary of NiSi2 (fluorite)", "what_changes": "the moving element", "about": "These values are gathered from the members' own records, and the series may have further members that aren't given here. A pair of members is compared in the methods that have both. The methods disagree on it if two put it in opposite orders, each by more than any stated margin, and it's otherwise too close to tell if one is within that margin. Signs are counted likewise. A percentage is null where the mean size is within the margin. Agreement between methods doesn't show that they're right.", "quantities": [{"quantity": "migration barrier in the easiest direction, in eV", "methods_and_checks": ["r²SCAN forms and saddles in the DFT code, from a learned potential's search, with the other methods as single points on those structures, scaled to their own lattices. They're at 0 K, with one defect in a small periodic cell. Each migration barrier counts from the lowest state in its own cell, so a boundary that binds the mover can have a higher one than the crystal and still carry more. A migration barrier leaves out the cost of forming the defect. Antisites weren't sought beside a guest, while one of the host's own defects stands for any small group that was found with that atom less or more. Too few measurements could be compared to pass or fail our migration barriers in conducting compounds. The mean error of r²SCAN was 1.56 eV for 3 loosely measured activation energies of guests in films of TiN (205% of their size, with all of ours too high). Such measurements disagree widely, and a film may have open gaps between its grains. "], "members": [{"member": "H as an interstitial", "r²SCAN": 1.05, "PBEsol": 1.03, "RPBE": 0.96}, {"member": "B as an interstitial", "note": "For B as an interstitial, at the boundary: its route along [001] passes a form with an atom on another element's site, and such routes weren't sought systematically.", "r²SCAN": 1.85, "PBEsol": 1.71, "RPBE": 1.51}, {"member": "C as an interstitial", "r²SCAN": 2.32, "PBEsol": 2.0, "RPBE": 1.9}, {"member": "N as an interstitial", "r²SCAN": 2.23, "PBEsol": 1.88, "RPBE": 1.79}, {"member": "O as an interstitial", "note": "For O as an interstitial, at the boundary: its lowest form also has Si of the clean cell over 0.7 Å from any site, as when the guest pushes an atom aside or takes its place.", "r²SCAN": 1.81, "PBEsol": 1.49, "RPBE": 1.55}, {"member": "F as an interstitial", "note": "For F as an interstitial, at the boundary: its lowest form also has Ni and Si of the clean cell over 0.7 Å from any site, as when the guest pushes an atom aside or takes its place. Its routes don't pass that form, so its barriers assume equilibrium between the forms, and leaving it may take more.", "r²SCAN": 2.01, "PBEsol": 1.75, "RPBE": 1.86}, {"member": "the Si interstitial", "note": "In the perfect crystal its lowest form is Si on Ni and what that has displaced, which in r²SCAN is 0.61 eV under the lowest listed one with no antisite.", "r²SCAN": 0.56, "PBEsol": 0.52, "RPBE": 0.49}, {"member": "the Ni interstitial", "note": "For the Ni interstitial, at the boundary: its route along [001] passes a form with an atom on another element's site, and such routes weren't sought systematically.", "r²SCAN": 1.88, "PBEsol": 1.88, "RPBE": 1.67}], "agreement": {"margin": 0.05, "all methods": {"on_each_member's_sign": {"agree": 8, "disagree": 0}, "on_each_pair's_order": {"agree": 21, "disagree": 2, "too_close_to_tell": 5}}, "PBEsol against r²SCAN": {"on_each_member's_sign": {"agree": 8, "disagree": 0}, "on_each_pair's_order": {"agree": 23, "disagree": 1, "too_close_to_tell": 4}, "mean_difference": -0.181, "mean_absolute_difference_as_percent_of_the_mean_size": 10.6, "mean_absolute_difference_in_changes_between_members_as_percent_of_their_mean_size": 26.0}, "RPBE against r²SCAN": {"on_each_member's_sign": {"agree": 8, "disagree": 0}, "on_each_pair's_order": {"agree": 24, "disagree": 1, "too_close_to_tell": 3}, "mean_difference": -0.247, "mean_absolute_difference_as_percent_of_the_mean_size": 14.4, "mean_absolute_difference_in_changes_between_members_as_percent_of_their_mean_size": 25.8}}}, {"quantity": "segregation energy of the lowest state, in eV (negative where it's bound)", "methods_and_checks": ["r²SCAN forms and saddles in the DFT code, from a learned potential's search, with the other methods as single points on those structures, scaled to their own lattices. They're at 0 K, with one defect in a small periodic cell. Each migration barrier counts from the lowest state in its own cell, so a boundary that binds the mover can have a higher one than the crystal and still carry more. A migration barrier leaves out the cost of forming the defect. Antisites weren't sought beside a guest, while one of the host's own defects stands for any small group that was found with that atom less or more. Too few measurements could be compared to pass or fail our migration barriers in conducting compounds. The mean error of r²SCAN was 1.56 eV for 3 loosely measured activation energies of guests in films of TiN (205% of their size, with all of ours too high). Such measurements disagree widely, and a film may have open gaps between its grains. "], "members": [{"member": "H as an interstitial", "r²SCAN": -1.38, "PBEsol": -1.15, "RPBE": -1.22}, {"member": "B as an interstitial", "note": "For B as an interstitial, at the boundary: its route along [001] passes a form with an atom on another element's site, and such routes weren't sought systematically. For B as an interstitial, in the perfect crystal: its lowest form also has Ni of the clean cell over 0.7 Å from any site, as when the guest pushes an atom aside or takes its place. Its routes don't pass that form, so its barriers assume equilibrium between the forms, and leaving it may take more.", "r²SCAN": -3.56, "PBEsol": -3.22, "RPBE": -2.96}, {"member": "C as an interstitial", "r²SCAN": -2.89, "PBEsol": -2.58, "RPBE": -2.45}, {"member": "N as an interstitial", "r²SCAN": -2.69, "PBEsol": -2.45, "RPBE": -2.27}, {"member": "O as an interstitial", "note": "For O as an interstitial, at the boundary: its lowest form also has Si of the clean cell over 0.7 Å from any site, as when the guest pushes an atom aside or takes its place.", "r²SCAN": -2.06, "PBEsol": -1.73, "RPBE": -1.78}, {"member": "F as an interstitial", "note": "For F as an interstitial, at the boundary: its lowest form also has Ni and Si of the clean cell over 0.7 Å from any site, as when the guest pushes an atom aside or takes its place. Its routes don't pass that form, so its barriers assume equilibrium between the forms, and leaving it may take more.", "r²SCAN": -2.81, "PBEsol": -2.39, "RPBE": -2.71}, {"member": "the Si interstitial", "note": "In the perfect crystal its lowest form is Si on Ni and what that has displaced, which in r²SCAN is 0.61 eV under the lowest listed one with no antisite. For the Si interstitial, in the perfect crystal: its lowest form has an atom on another element's site, and might come apart.", "r²SCAN": -3.88, "PBEsol": -3.6, "RPBE": -3.37}, {"member": "the Ni interstitial", "note": "For the Ni interstitial, at the boundary: its route along [001] passes a form with an atom on another element's site, and such routes weren't sought systematically. For the Ni interstitial, in the perfect crystal: its route in any direction passes a form with an atom on another element's site, and such routes weren't sought systematically.", "r²SCAN": -2.5, "PBEsol": -2.39, "RPBE": -2.29}], "agreement": {"margin": 0.05, "all methods": {"on_each_member's_sign": {"agree": 8, "disagree": 0}, "on_each_pair's_order": {"agree": 24, "disagree": 2, "too_close_to_tell": 2}}, "PBEsol against r²SCAN": {"on_each_member's_sign": {"agree": 8, "disagree": 0}, "on_each_pair's_order": {"agree": 26, "disagree": 1, "too_close_to_tell": 1}, "mean_difference": 0.282, "mean_absolute_difference_as_percent_of_the_mean_size": 10.4, "mean_absolute_difference_in_changes_between_members_as_percent_of_their_mean_size": 11.5}, "RPBE against r²SCAN": {"on_each_member's_sign": {"agree": 8, "disagree": 0}, "on_each_pair's_order": {"agree": 26, "disagree": 1, "too_close_to_tell": 1}, "mean_difference": 0.34, "mean_absolute_difference_as_percent_of_the_mean_size": 12.5, "mean_absolute_difference_in_changes_between_members_as_percent_of_their_mean_size": 23.1}}}, {"quantity": "migration barrier in the easiest direction less the perfect crystal's, in eV", "methods_and_checks": ["r²SCAN forms and saddles in the DFT code, from a learned potential's search, with the other methods as single points on those structures, scaled to their own lattices. They're at 0 K, with one defect in a small periodic cell. Each migration barrier counts from the lowest state in its own cell, so a boundary that binds the mover can have a higher one than the crystal and still carry more. A migration barrier leaves out the cost of forming the defect. Antisites weren't sought beside a guest, while one of the host's own defects stands for any small group that was found with that atom less or more. Too few measurements could be compared to pass or fail our migration barriers in conducting compounds. The mean error of r²SCAN was 1.56 eV for 3 loosely measured activation energies of guests in films of TiN (205% of their size, with all of ours too high). Such measurements disagree widely, and a film may have open gaps between its grains. "], "members": [{"member": "H as an interstitial", "r²SCAN": 0.78, "PBEsol": 0.62, "RPBE": 0.78}, {"member": "B as an interstitial", "note": "For B as an interstitial, at the boundary: its route along [001] passes a form with an atom on another element's site, and such routes weren't sought systematically. For B as an interstitial, in the perfect crystal: its lowest form also has Ni of the clean cell over 0.7 Å from any site, as when the guest pushes an atom aside or takes its place. Its routes don't pass that form, so its barriers assume equilibrium between the forms, and leaving it may take more.", "r²SCAN": 1.69, "PBEsol": 1.56, "RPBE": 1.32}, {"member": "C as an interstitial", "r²SCAN": 1.76, "PBEsol": 1.51, "RPBE": 1.45}, {"member": "N as an interstitial", "r²SCAN": 1.81, "PBEsol": 1.52, "RPBE": 1.46}, {"member": "O as an interstitial", "note": "For O as an interstitial, at the boundary: its lowest form also has Si of the clean cell over 0.7 Å from any site, as when the guest pushes an atom aside or takes its place.", "r²SCAN": 0.85, "PBEsol": 0.75, "RPBE": 0.71}, {"member": "F as an interstitial", "note": "For F as an interstitial, at the boundary: its lowest form also has Ni and Si of the clean cell over 0.7 Å from any site, as when the guest pushes an atom aside or takes its place. Its routes don't pass that form, so its barriers assume equilibrium between the forms, and leaving it may take more.", "r²SCAN": 1.03, "PBEsol": 0.59, "RPBE": 0.95}, {"member": "the Si interstitial", "note": "In the perfect crystal its lowest form is Si on Ni and what that has displaced, which in r²SCAN is 0.61 eV under the lowest listed one with no antisite. For the Si interstitial, in the perfect crystal: its lowest form has an atom on another element's site, and might come apart.", "r²SCAN": -0.57, "PBEsol": -0.43, "RPBE": -0.39}, {"member": "the Ni interstitial", "note": "For the Ni interstitial, at the boundary: its route along [001] passes a form with an atom on another element's site, and such routes weren't sought systematically. For the Ni interstitial, in the perfect crystal: its route in any direction passes a form with an atom on another element's site, and such routes weren't sought systematically.", "r²SCAN": 0.19, "PBEsol": 0.29, "RPBE": 0.27}], "agreement": {"margin": 0.05, "all methods": {"on_each_member's_sign": {"agree": 8, "disagree": 0}, "on_each_pair's_order": {"agree": 22, "disagree": 2, "too_close_to_tell": 4}}, "PBEsol against r²SCAN": {"on_each_member's_sign": {"agree": 8, "disagree": 0}, "on_each_pair's_order": {"agree": 23, "disagree": 1, "too_close_to_tell": 4}, "mean_difference": -0.141, "mean_absolute_difference_as_percent_of_the_mean_size": 18.5, "mean_absolute_difference_in_changes_between_members_as_percent_of_their_mean_size": 23.7}, "RPBE against r²SCAN": {"on_each_member's_sign": {"agree": 8, "disagree": 0}, "on_each_pair's_order": {"agree": 26, "disagree": 1, "too_close_to_tell": 1}, "mean_difference": -0.124, "mean_absolute_difference_as_percent_of_the_mean_size": 17.4, "mean_absolute_difference_in_changes_between_members_as_percent_of_their_mean_size": 25.5}}}, {"quantity": "activation energy of that mover's dilute flux in the easiest direction less the perfect crystal's, in eV (with the segregation energy counted)", "methods_and_checks": ["r²SCAN forms and saddles in the DFT code, from a learned potential's search, with the other methods as single points on those structures, scaled to their own lattices. They're at 0 K, with one defect in a small periodic cell. Each migration barrier counts from the lowest state in its own cell, so a boundary that binds the mover can have a higher one than the crystal and still carry more. A migration barrier leaves out the cost of forming the defect. Antisites weren't sought beside a guest, while one of the host's own defects stands for any small group that was found with that atom less or more. Too few measurements could be compared to pass or fail our migration barriers in conducting compounds. The mean error of r²SCAN was 1.56 eV for 3 loosely measured activation energies of guests in films of TiN (205% of their size, with all of ours too high). Such measurements disagree widely, and a film may have open gaps between its grains. "], "members": [{"member": "H as an interstitial", "r²SCAN": -0.61, "PBEsol": -0.53, "RPBE": -0.44}, {"member": "B as an interstitial", "note": "For B as an interstitial, at the boundary: its route along [001] passes a form with an atom on another element's site, and such routes weren't sought systematically. For B as an interstitial, in the perfect crystal: its lowest form also has Ni of the clean cell over 0.7 Å from any site, as when the guest pushes an atom aside or takes its place. Its routes don't pass that form, so its barriers assume equilibrium between the forms, and leaving it may take more.", "r²SCAN": -1.87, "PBEsol": -1.66, "RPBE": -1.63}, {"member": "C as an interstitial", "r²SCAN": -1.13, "PBEsol": -1.08, "RPBE": -1.0}, {"member": "N as an interstitial", "r²SCAN": -0.88, "PBEsol": -0.92, "RPBE": -0.8}, {"member": "O as an interstitial", "note": "For O as an interstitial, at the boundary: its lowest form also has Si of the clean cell over 0.7 Å from any site, as when the guest pushes an atom aside or takes its place.", "r²SCAN": -1.21, "PBEsol": -0.98, "RPBE": -1.07}, {"member": "F as an interstitial", "note": "For F as an interstitial, at the boundary: its lowest form also has Ni and Si of the clean cell over 0.7 Å from any site, as when the guest pushes an atom aside or takes its place. Its routes don't pass that form, so its barriers assume equilibrium between the forms, and leaving it may take more.", "r²SCAN": -1.78, "PBEsol": -1.8, "RPBE": -1.75}, {"member": "the Si interstitial", "note": "In the perfect crystal its lowest form is Si on Ni and what that has displaced, which in r²SCAN is 0.61 eV under the lowest listed one with no antisite. For the Si interstitial, in the perfect crystal: its lowest form has an atom on another element's site, and might come apart.", "r²SCAN": -4.45, "PBEsol": -4.03, "RPBE": -3.76}, {"member": "the Ni interstitial", "note": "For the Ni interstitial, at the boundary: its route along [001] passes a form with an atom on another element's site, and such routes weren't sought systematically. For the Ni interstitial, in the perfect crystal: its route in any direction passes a form with an atom on another element's site, and such routes weren't sought systematically.", "r²SCAN": -2.31, "PBEsol": -2.1, "RPBE": -2.03}], "agreement": {"margin": 0.05, "all methods": {"on_each_member's_sign": {"agree": 8, "disagree": 0}, "on_each_pair's_order": {"agree": 26, "disagree": 2}}, "PBEsol against r²SCAN": {"on_each_member's_sign": {"agree": 8, "disagree": 0}, "on_each_pair's_order": {"agree": 26, "disagree": 2}, "mean_difference": 0.142, "mean_absolute_difference_as_percent_of_the_mean_size": 8.8, "mean_absolute_difference_in_changes_between_members_as_percent_of_their_mean_size": 13.8}, "RPBE against r²SCAN": {"on_each_member's_sign": {"agree": 8, "disagree": 0}, "on_each_pair's_order": {"agree": 27, "disagree": 1}, "mean_difference": 0.22, "mean_absolute_difference_as_percent_of_the_mean_size": 12.4, "mean_absolute_difference_in_changes_between_members_as_percent_of_their_mean_size": 16.2}}}]}